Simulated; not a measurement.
{"formula": "Li3CmSe3", "space_group": "R-3", "property": "effective masses", "method": {"name": "r²SCAN without spin–orbit coupling or phonons, as the bare bands' conductivity masses, averaged over each edge's carriers at 300 K", "program": "The DFT code and BoltzTraP2 26.3.1", "known_error": "We have no test on magnets or on bands as narrow as its electrons', whose masses depend strongly on the functional, and whose real carriers often hop as small polarons."}, "notes": ["A carrier's mass is the harmonic mean over directions.", "The distance to the next band is the least at one k-point, among the states within 0.1 eV of the edge.", "The moments are held in their order, which a real crystal may have lost at 300 K. Another order, even of nearly the same energy, can halve or double a heavy mass.", "Values are capped at 50 mₑ. A heavier mass is only rough, and the interpolation's noise can make it far too light.", "In reality an actinide's 5f bands are much changed by spin–orbit coupling and by correlation, which are left out, so the figures for any edge that is made of them are only a rough guide.", "Coordinates of k are in the reciprocal axes of the conventional cell.", "The remaining notes are on the crystal's structure and ground state.", "Nearly all the compounds of Cm from which the hull is built are copies of like elements' compounds, so a missing competing phase is likelier than usual.", "The gap in r²SCAN is typically 20 to 30% too narrow, by our tests.", "With spin–orbit coupling a gap in r²SCAN is usually too narrow, so it needn't be nearer the real one than the gap without.", "r²SCAN can choose the wrong magnetic order, or give one to a crystal that really has none."], "caution": "Some of these results are doubtful; see the notes after them.", "values": {"electron_mass_mₑ": 21, "electron_masses_by_direction_mₑ": {"in the ab plane": 15, "along c": "over 50"}, "electron_density_of_states_mass_mₑ": 19, "effective_density_of_conduction_states_at_300_K_per_cm3": 2.2e+21, "conduction_bottom_at": "zone-boundary point k = (0, 0.5, 1)", "distance_to_the_next_conduction_band_of_its_spin_eV": 0.02, "hole_mass_mₑ": 1.0, "hole_masses_by_direction_mₑ": {"in the ab plane": 2.2, "along c": 0.5}, "hole_density_of_states_mass_mₑ": 1.4, "effective_density_of_valence_states_at_300_K_per_cm3": 4e+19, "valence_top_at": "Γ", "distance_to_the_next_valence_band_of_its_spin_eV": 0.01}, "structure": {"cell": {"a": 7.365, "c": 20.46}, "sites": [["Li", "18f", 0.0088, 0.3091, 0.122], ["Cm", "6c", 0, 0, 0.3338], ["Se", "18f", 0.0039, 0.3613, 0.9159]], "relaxed_in": "r²SCAN", "starting_structure": "a guess, made by putting other elements into another crystal's structure, with its cell estimated from like compounds, by learned potentials and a fit to DFT's volumes"}, "ground_state": {"method": "r²SCAN", "program": "dft", "energy_above_hull_meV_per_atom": 15, "magnetic_order": "antiferromagnetic"}, "notes_on_the_results": {"notes": ["Electrons, whose edge lies at the zone-boundary point k = (0, 0.5, 1): 15.4 mₑ in the ab plane and 77 along c, with a harmonic mean of 21.0. Their density-of-states mass, with all bands and valleys, is 19.5 mₑ. At the edge's own wavevector, the next band of its spin lies 0.07 eV higher. Among the states within 0.1 eV of the edge, that vertical distance falls to about 0.02 eV.", "HSE06 puts the conduction bottom at zone-boundary point k = (0.5, 0, 0.5), so the electrons' masses may differ from these."]}, "run_times": {"this_property": ["r²SCAN single point with band energies, 6 runs (14 atoms, 5×5×5 k-mesh, spin-polarised): from 33 s (bands at 27 k-points) to 2.2 min (bands at 320 k-points) on 16 vCPUs, summing to 8.5 min.", "BoltzTraP2, band interpolation and Boltzmann transport (14 atoms, 22 bands, 360 irreducible k-points): 31 s on 4 vCPUs (Intel Xeon).", "Together these used 2.3 vCPU-hours."]}}